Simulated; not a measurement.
{"material": "amorphous Ge₃₂Te₆₈", "family": "chalcogenide glasses", "design": {"Ge": 32, "As": 0, "Sb": 0, "Si": 0, "Ga": 0, "chalcogens": {"Te": 100}}, "nominal_atomic_percent": {"Ge": 32, "Te": 68.0}, "method": "One small cell of this glass, which a learned potential quenched from the melt. r²SCAN-D3 in the DFT code relaxed the atoms without spin, in a cell whose volume the potential had set, and HSE06 was run on the result. A gap lies between a cell's highest filled and lowest empty levels at Γ. The gap without tail states leaves about four orbitals per hundred atoms out of each band. The formation energy is from the elements' crystals, with no correction. The quench is many orders of magnitude faster than any real melt's, and the glass has no hydrogen or pores, so a deposited film may be denser or lighter. This composition may crystallise or unmix when it is really melted. In tests r²SCAN-D3 lowered the potential's resting cells by 20 to 75 meV/atom, so the potential's structures are approximate.", "check_against_measurements": "None of these values has been checked against measurements.", "atoms_in_the_cell": {"Ge": 26, "Te": 55}, "shows_crystalline_order": false, "formation_energy_ev_per_atom": 0.06, "r2scan_gap_ev": 0.36, "r2scan_gap_without_tail_states_ev": 0.906, "hse06_gap_ev": 0.455, "hse06_gap_without_tail_states_ev": 1.212, "relaxation": {"converged": true, "steps": 21, "energy_change_ev": -2.648, "largest_force_left_ev_per_angstrom": 0.044}, "structure_from_the_learned_potential": {"cubic_cell_side_angstrom": 14.073, "positions_angstrom": {"Ge": [[12.877, 4.346, 8.568], [3.205, 7.906, 4.186], [9.068, 11.514, 13.976], [2.949, 13.083, 9.797], [12.115, 5.831, 4.74], [5.713, 5.899, 7.484], [12.395, 13.876, 4.977], [5.979, 13.966, 4.928], [10.276, 8.965, 11.274], [6.392, 13.893, 12.166], [13.466, 9.079, 3.479], [12.686, 10.973, 0.23], [6.808, 2.102, 9.247], [5.844, 13.49, 7.399], [10.938, 7.446, 1.115], [9.677, 5.894, 13.544], [7.388, 5.687, 10.814], [3.709, 2.578, 11.476], [12.916, 1.275, 1.552], [13.687, 0.305, 7.045], [5.868, 5.485, 3.599], [13.455, 2.392, 11.681], [13.121, 3.518, 4.482], [7.355, 12.325, 10.391], [6.08, 8.82, 1.278], [11.961, 10.976, 2.772]], "Te": [[6.608, 7.975, 9.397], [10.962, 11.758, 5.186], [2.659, 4.05, 13.462], [3.742, 13.871, 12.372], [13.985, 13.228, 2.988], [13.534, 7.025, 1.851], [7.339, 2.164, 5.087], [10.627, 3.492, 14.039], [7.294, 7.382, 4.72], [1.761, 12.816, 6.905], [0.534, 10.561, 8.049], [7.368, 3.501, 2.65], [0.567, 3.138, 2.456], [3.457, 0.306, 4.36], [1.801, 10.058, 3.709], [1.93, 5.957, 5.367], [3.926, 4.848, 9.237], [10.066, 6.323, 10.886], [7.012, 2.375, 11.828], [12.984, 8.086, 5.822], [7.09, 5.937, 13.671], [2.109, 8.882, 14.009], [0.394, 2.867, 6.713], [7.829, 4.265, 8.223], [1.12, 6.261, 11.42], [4.222, 4.326, 5.34], [1.307, 11.037, 10.63], [5.126, 11.475, 9.089], [7.95, 9.931, 12.162], [8.263, 0.047, 8.371], [7.328, 11.913, 3.961], [11.056, 1.907, 4.197], [4.638, 9.636, 13.173], [5.058, 8.646, 5.919], [3.57, 0.259, 1.579], [12.398, 13.652, 9.212], [11.194, 12.72, 13.056], [9.581, 9.742, 1.893], [1.402, 2.302, 10.043], [11.346, 1.954, 10.122], [1.198, 11.535, 0.009], [4.412, 2.86, 1.182], [4.457, 1.517, 8.247], [10.789, 10.161, 9.025], [13.992, 6.825, 8.997], [8.782, 8.923, 7.658], [4.216, 6.774, 1.95], [7.318, 13.357, 0.476], [9.947, 6.096, 3.274], [0.169, 0.545, 13.307], [5.071, 10.883, 2.797], [3.798, 7.222, 10.62], [13.003, 4.593, 13.013], [10.882, 5.112, 6.974], [12.448, 8.814, 12.776]]}}, "structure_relaxed_by_dft": {"cubic_cell_side_angstrom": 14.073, "positions_angstrom": {"Ge": [[13.251, 4.497, 8.882], [3.138, 7.826, 4.254], [9.122, 11.359, 14.027], [2.556, 13.15, 9.769], [11.837, 5.926, 5.135], [5.95, 5.945, 7.12], [12.229, 0.032, 5.054], [5.849, 14.032, 4.887], [10.387, 8.939, 11.269], [6.379, 13.435, 11.932], [13.486, 9.081, 3.648], [12.656, 10.968, 0.346], [6.801, 2.036, 9.334], [5.634, 13.578, 7.325], [10.969, 7.528, 1.144], [9.598, 5.976, 13.502], [7.455, 5.883, 10.425], [3.82, 2.446, 11.392], [12.57, 1.373, 1.575], [13.538, 0.523, 7.087], [5.945, 5.591, 3.435], [13.546, 2.312, 11.792], [12.956, 3.69, 4.597], [7.156, 11.836, 9.994], [6.057, 8.994, 1.274], [12.12, 11.091, 2.969]], "Te": [[6.957, 8.202, 9.029], [10.9, 11.95, 5.38], [2.901, 3.971, 13.441], [3.753, 13.82, 12.257], [13.84, 13.434, 3.053], [13.547, 6.971, 2.146], [7.054, 2.256, 5.104], [10.792, 3.627, 13.899], [7.572, 7.379, 4.551], [1.527, 12.961, 6.768], [0.903, 10.416, 7.823], [7.348, 3.999, 1.895], [0.276, 3.225, 2.487], [3.349, 0.22, 4.276], [1.813, 10.088, 3.958], [1.954, 5.669, 4.892], [4.096, 5.029, 8.924], [10.191, 6.331, 10.841], [7.111, 1.896, 11.899], [12.602, 8.289, 5.947], [6.962, 5.442, 13.613], [2.074, 8.93, 0.082], [0.361, 3.021, 6.752], [8.192, 4.065, 8.535], [1.353, 7.033, 11.148], [4.621, 4.051, 5.163], [0.989, 11.013, 10.544], [4.703, 11.539, 8.705], [8.163, 9.439, 12.534], [8.067, 13.936, 8.39], [7.178, 11.955, 3.981], [10.84, 2.139, 4.499], [4.536, 9.591, 13.122], [5.015, 8.378, 5.952], [3.445, 14.062, 1.491], [12.369, 13.816, 9.295], [11.159, 12.724, 13.181], [9.759, 9.886, 2.14], [1.403, 2.432, 10.1], [11.22, 1.844, 10.629], [1.089, 11.583, 13.864], [4.288, 2.626, 1.288], [4.405, 1.614, 8.278], [10.674, 10.405, 9.153], [0.658, 6.806, 8.544], [9.239, 8.715, 7.484], [4.235, 6.977, 1.94], [7.1, 12.934, 0.365], [9.867, 5.855, 3.375], [0.253, 0.682, 13.631], [4.863, 10.868, 2.86], [4.215, 6.939, 10.921], [13.235, 4.637, 12.969], [11.043, 5.151, 7.467], [12.411, 8.722, 12.927]]}}, "run_times": ["a learned potential's quench at 0.5 K/ps in LAMMPS, 4 melts to a run, 4 runs (400 atoms): 4,197 to 5,186 s each on 4 vCPUs (AMD EPYC, Intel Xeon).", "a learned potential's quench of 6 small cells in LAMMPS (81 atoms): 156 s on 4 vCPUs (Intel Xeon).", "r²SCAN-D3 relaxation, 6 runs (79 to 81 atoms): 152 to 741 s each on 16 vCPUs (AMD EPYC, Intel Xeon).", "r²SCAN-D3 single point, 6 runs (79 to 81 atoms): 11 to 29 s each on 16 vCPUs (AMD EPYC, Intel Xeon).", "HSE06 single point, 6 runs (79 to 81 atoms): 29 to 151 s each on 16 vCPUs (AMD EPYC, Intel Xeon)."]}